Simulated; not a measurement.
{"formula": "MgGe2O5", "space_group": "C2/c", "property": "elastic stiffness", "method": {"name": "r²SCAN, from the stresses under small strains with the atoms relaxed, at 0 K", "program": "dft", "known_error": "In our tests of r²SCAN on semiconductors and insulators without moments, the bulk modulus was typically 6% from the measured one (167 crystals), and the shear modulus 4%, mostly too high (57)."}, "notes": ["The remaining notes are on the crystal's structure and ground state.", "The gap in r²SCAN is typically 20 to 30% too narrow, by our tests."], "caution": "Some of these results are doubtful; see the notes after them.", "values": {"bulk_modulus_GPa": null, "shear_modulus_GPa": null, "young_modulus_GPa": null, "poisson_ratio": null, "elastically_stable": null, "elastic_constants_GPa": null, "density_g_per_cm3": 4.9}, "structure": {"cell": {"a": 6.306, "b": 8.529, "c": 6.874, "beta": 113.87}, "sites": [["Mg", "4e", 0, 0.3217, 0.25], ["Ge", "4a", 0, 0, 0], ["Ge", "4e", 0, 0.6817, 0.25], ["O", "4e", 0, 0.0837, 0.25], ["O", "8f", 0.1262, 0.2007, 0.6181], ["O", "8f", 0.1867, 0.4492, 0.9331]], "relaxed_in": "r²SCAN", "starting_structure": "a guess, made by putting other elements into another crystal's structure, and relaxing or resizing it with learned potentials"}, "ground_state": {"method": "r²SCAN", "program": "dft", "energy_above_hull_meV_per_atom": 90, "magnetic_order": "none"}, "notes_on_the_results": {"notes": ["A strain of about 1% moves atoms by up to 0.46 Å, and that cell ends about 33 meV per atom below the relaxed crystal. So the crystal is unstable, or only a small barrier keeps it from a lower structure, and there are no reliable elastic constants. Atoms of the site O3, counting that element's sites in the structure's order, move furthest, one of them roughly along [111], under the strain ε₅ = −1.5%, ε₆ = +1.5% (x along a and y in the plane of a and b).", "A linear fit to the stresses all the same gives, in GPa, C₁₁ = 147, C₁₂ = 109, C₁₃ = 88.2, C₂₂ = 346, C₂₃ = 99.3, C₃₃ = 277, C₄₄ = −91.2, C₅₅ = 93.7, C₆₆ = −214, C₁₅ = 37.7, C₂₅ = 15.4, C₃₅ = 2.2, C₄₆ = 249 (atoms relaxed under strains of about 1%, x along a and y in the plane of a and b). By those the crystal would be mechanically unstable. These numbers may be far off, and don't count as results.", "That fit includes the lower structure's stress, so its numbers aren't this crystal's.", "The remaining notes are on the crystal's structure and ground state.", "Another structure of this formula, one built by analogy in space group P-1, lies 56 meV per atom below the crystal."]}, "run_times": {"this_property": ["r²SCAN relaxation in a fixed cell for the elastic constants, 8 runs (16 atoms, 120 k-points): from 9 s (4 steps) to 43 s (8 steps) on 16 vCPUs (AMD EPYC), summing to 2.7 min."]}}